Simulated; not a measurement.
{"property": "segregation of a dopant, solute or vacancy to a planar fault", "host": "W", "host_structure": "bcc", "fault": "top of the slip by 1/2[1 -1 1] on (1 1 0)", "guest": "Hf on a site of W", "series": ["Guests on sites of W at the top of the slip by 1/2[1 -1 1] on (1 1 0) in bcc W"], "definition": "A segregation energy is that of the cell with the guest at a site, less that with it at the reference, 10.2 Å from the fault's middle. A negative one means that the fault binds the guest. The crystal has slipped by 0.50 of the vector, where its energy is highest, so a negative one lowers the barrier to slip.", "method": "r²SCAN, with plane waves and PAW, in a fixed periodic cell of 120 sites, in which the faults lie 23 Å apart and the guest 9.0 Å from its images. The learned potential PET-MAD, which knows no charge, relaxed 15 starts, with the guest or its neighbours pushed off each site. r²SCAN relaxed every atom, from each ideal site, keeping each start's symmetry, with each atomic plane's centre held sideways. The plane waves faded out smoothly about a cutoff of 330 eV, with Gaussian smearing of 0.2 eV, and energies are taken to zero width. It was relaxed on 4×3×1 k-points, and its energy is on 7×6×2 (generalised). The DFT code's search for lower electronic states ran on each final structure, on the coarser mesh, and included magnetic ones. PBEsol and RPBE repeated the main sites as single points on r²SCAN's structures, at 330 and 330 eV. The structures were scaled by 0.995 for PBEsol and 1.009 for RPBE, which brings the pure host to that functional's own volume. There is no spin–orbit coupling, and no vibration or temperature. Neighbours are listed out to 3.35 Å, or to 1.22 times the nearest one's distance if that is more.", "known_errors": "These segregation energies haven't been checked against measurements. Wider or longer cells, or denser k-meshes, moved the energies of ten substitutional solutes in nonmagnetic elemental metals by 0.005 eV (5%) on average, and at most by 0.02. Larger cells weren't tried in compounds. A search with three times the starts and no symmetry changed one of 13 cases drawn at random, none of them an interstitial, by over 0.01 eV. That was Ni in TiN, by 0.06, which can leave its site in several directions. A metal's expansion is an estimate, corrected by the finer mesh's stress and a guessed stiffness, and can differ by 0.05 Å from its relaxed structure's.", "segregation_energy_on_the_site_nearest_the_fault's_middle_eV": {"r2SCAN": -0.251, "PBEsol": -0.173, "RPBE": -0.2}, "agreement": "The methods agree on the sign. They span 0.078, or 38% of their mean size.", "sites": [{"height_ang": -1.22, "segregation_energy_eV": {"r2SCAN": -0.251, "PBEsol": -0.173, "RPBE": -0.2}, "r2SCAN": {"without_the_guest": {"neighbours_ang": "6 W at 2.744, 2 W at 2.796, 4 W at 3.169", "bader_charge_e": 0.0}, "neighbours_ang": "2 W at 2.796, 2 W at 2.809, 2 W at 2.833, 2 W at 2.845, 2 W at 3.184, 2 W at 3.215", "move_off_the_site_ang": 0.07, "bader_charge_e": 1.29, "segregation_on_the_coarser_mesh_eV": -0.275}}, {"height_ang": -3.46, "segregation_energy_eV": {"r2SCAN": 0.098, "PBEsol": 0.117, "RPBE": 0.108}, "r2SCAN": {"without_the_guest": {"neighbours_ang": "2 W at 2.738, 6 W at 2.744, 2 W at 3.164, 4 W at 3.169", "bader_charge_e": 0.0}, "neighbours_ang": "5 W at 2.785, 1 W at 2.789, 2 W at 2.798, 5 W at 3.175, 1 W at 3.178", "move_off_the_site_ang": 0.01, "bader_charge_e": 1.28, "segregation_on_the_coarser_mesh_eV": 0.092}}, {"height_ang": -5.69, "segregation_energy_eV": {"r2SCAN": 0.046}, "r2SCAN": {"without_the_guest": {"neighbours_ang": "2 W at 2.738, 6 W at 2.744, 4 W at 3.166, 2 W at 3.169", "bader_charge_e": 0.0}, "neighbours_ang": "6 W at 2.784, 2 W at 2.789, 2 W at 3.171, 4 W at 3.176", "move_off_the_site_ang": 0.0, "bader_charge_e": 1.3, "segregation_on_the_coarser_mesh_eV": 0.044}}, {"height_ang": -7.93, "segregation_energy_eV": {"r2SCAN": 0.007}, "r2SCAN": {"without_the_guest": {"neighbours_ang": "8 W at 2.745, 6 W at 3.169", "bader_charge_e": 0.0}, "neighbours_ang": "6 W at 2.786, 2 W at 2.790, 6 W at 3.177", "move_off_the_site_ang": 0.0, "bader_charge_e": 1.3, "segregation_on_the_coarser_mesh_eV": -0.001}}, {"height_ang": -10.18, "role": "the reference", "stands_at_eV": 0.0, "r2SCAN": {"without_the_guest": {"neighbours_ang": "8 W at 2.744, 6 W at 3.169", "bader_charge_e": 0.0}, "neighbours_ang": "7 W at 2.786, 1 W at 2.790, 6 W at 3.177", "move_off_the_site_ang": 0.0, "bader_charge_e": 1.3}}], "change_in_the_fault's_energy_for_each_percent_of_those_sites_mJ_per_m2": {"about": "It's an estimate for dilute guests spread at random, with no segregation. One part sums the energies on the 6 atomic planes of W nearest the fault, and is uncertain by about 0.9, from the reference alone. The other is from the clean fault's energies in the DFT code under biaxial strains of ±2%, as each per cent changes the lattice by +0.074%, taken as alike along all axes.", "r2SCAN": -3.4, "its_parts": {"from_the_sites": -4.8, "from_the_lattice": 1.4}}, "relaxation_volume_at_the_reference_from_the_cell's_pressure_r2SCAN_ang3": 3.6, "clean_fault_r2SCAN": {"energy_mJ_per_m2": 1942, "expansion_along_the_normal_ang": 0.18, "volume_for_each_site_ang3": 16.04}, "perfect_crystal_r2SCAN": {"space_group": "Im-3m (229)", "unstrained_cell_to_which_the_indices_refer": {"a_ang": 3.169, "b_ang": 3.169, "c_ang": 3.169, "alpha": 90.0, "beta": 90.0, "gamma": 90.0}, "bulk_modulus_at_fixed_shape_and_sites_GPa": 319}, "structures_r2SCAN": {"about": "The atoms are those nearest the guest, in Å from it, with z along the fault's normal.", "cell_ang": [[7.318, -5.175, 0.0], [1.83, 10.35, 0.0], [0.457, -1.294, 22.59]], "at_a_height_of_-1.22_ang": ["Hf 0.000 0.000 0.000", "W 2.795 0.006 -0.044", "W -2.797 -0.012 -0.044", "W 1.404 0.003 2.432", "W -1.406 -0.009 2.433", "W 0.919 1.308 -2.337", "W -0.921 -1.313 -2.337", "W -0.943 2.681 -0.086", "W 0.941 -2.685 -0.085", "W 1.827 2.604 -0.084", "W -1.828 -2.607 -0.085", "W -1.826 1.288 -2.311", "W 1.824 -1.292 -2.311", "W 0.466 2.564 2.352", "W -0.467 -2.570 2.353", "W -2.285 2.565 2.354", "W 2.284 -2.569 2.354", "W -3.661 2.586 -0.088", "W 3.659 1.292 -2.326", "W -3.660 -1.298 -2.327", "W -0.007 3.888 -2.329", "W 0.006 -3.892 -2.328", "W -0.001 -0.002 -4.559", "W 3.207 2.582 2.353", "W -3.209 -2.586 2.352", "W 4.138 -0.006 2.385", "W -0.460 1.297 4.625", "W 0.459 -1.302 4.626"], "at_the_reference": ["Hf 0.000 0.000 0.000", "W -0.931 2.624 0.000", "W 2.785 -0.002 -0.001", "W 0.929 -2.625 0.000", "W 0.929 1.313 -2.275", "W -2.786 0.001 -0.001", "W 0.929 1.312 2.278", "W -0.930 -1.315 -2.276", "W -0.930 -1.314 2.279", "W -1.832 1.295 -2.247", "W 1.832 -1.296 -2.247", "W 1.834 2.594 0.000", "W -1.834 -2.594 -0.001", "W -1.833 1.295 2.251", "W 1.832 -1.296 2.251", "W 3.659 -2.588 0.000", "W -0.002 3.887 -2.244", "W 3.666 1.294 -2.245", "W -3.667 -1.294 -2.245", "W 0.002 -3.888 -2.245", "W 3.666 1.293 2.248", "W -0.003 3.887 2.249", "W 0.002 -3.888 2.249", "W -3.666 -1.294 2.249", "W 0.000 -0.001 -4.494", "W -0.001 0.000 4.495"]}, "run_times": ["r²SCAN relaxation of the perfect crystal, in the DFT code (1 atoms): 11 s on 8 vCPUs (AMD EPYC).", "r²SCAN single points of the perfect crystal, in the DFT code (10 atoms): 65 s on 8 vCPUs (AMD EPYC).", "r²SCAN relaxations and single points along a slip, in the DFT code (10 atoms): 634 s on 16 vCPUs (AMD EPYC).", "a search of a guest's sites and forms on the learned potential PET-MAD (120 atoms): 32 s on 16 vCPUs (Intel Xeon).", "r²SCAN runs of the wide cell without a guest, in the DFT code, 2 runs (120 atoms): 262 to 864 s each on 16 vCPUs (AMD EPYC, Intel Xeon).", "r²SCAN relaxation and single point of a guest at one site, in the DFT code, 5 runs (120 atoms): 1,661 to 2,616 s each on 16 vCPUs (Intel Xeon, Intel Xeon 6975P-C).", "PBEsol search for the perfect crystal's volume, in the DFT code (1 atoms): 5 s on 8 vCPUs (AMD EPYC).", "PBEsol single points on r²SCAN's structures, in the DFT code, 3 runs (120 atoms): 834 to 1,065 s each on 16 vCPUs (Intel Xeon, Intel Xeon 6975P-C).", "RPBE search for the perfect crystal's volume, in the DFT code (1 atoms): 5 s on 8 vCPUs (AMD EPYC).", "RPBE single points on r²SCAN's structures, in the DFT code, 3 runs (120 atoms): 1,096 to 1,994 s each on 16 vCPUs (Intel Xeon, Intel Xeon 6975P-C)."]}